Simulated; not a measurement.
{"material": "I4/m Zr₅Te₄(110) on P31c Si₃N₄(10-10)", "family": "metals on semiconductors and insulators", "design": {"substrate": "Si3N4 P31c", "film": "Zr5Te4", "fit": 1}, "method": "One abrupt interface between two stoichiometric slabs in vacuum, at 0 K, with the film strained to the substrate. Indices are on the axes of each space group's standard setting. Each crystal was relaxed beforehand in r²SCAN+rVV10 in VASP. The learned potential PET-MAD ranked its faces and endings, and with D3 chose the arrangement, and but for magnetic metals and some other magnets set the film's thinning and inner displacements and each slab's far face, which DFT holds as they are. r²SCAN+rVV10 in our DFT code (PAW, 480 eV, dipole correction) relaxed up to 6 Å on each side of the interface, and the same atoms of each slab alone, for up to three pairs of endings. The values are those of the pair with the highest work of separation less the cost of its two cuts, which is the potential's less what the bare slabs gain in DFT. Band edges are those of the unstrained bulk crystals in HSE06, plus any spin–orbit shift from r²SCAN in VASP, lined up by the atoms' potentials in each slab's middle, and followed to the interface along any field there.", "check_against_measurements": {"summary": "The barriers were compared with published measurements on 249 pairs, whatever face was measured and with a pair's two barriers related by its measured gap, and were 0.45 eV off for electrons and 0.53 for holes (root mean square), with the largest misses on wide gaps. Their differences between two substrates under one metal beat predicting none, though for electrons only narrowly without the gaps of over 5 eV, but those between two metals on one substrate didn't: they were 0.44 eV off against 0.38, though 70% of those measured at 0.2 eV or more had the right sign. The works were compared with those of 62 pairs, mostly from liquid drops on ceramics or glass and then raised by 28% (the median by which the solid metals' calculated surface energies exceed their liquids' measured surface tensions), and were 0.76 J/m² too high on average, most of all on nitrides, SiC and diamond, and their differences were worse than predicting none (1.04 against 0.54 J/m²). The dipole is unchecked. Where two metals' barriers were calculated to differ by 0.65 eV or more, the measured difference was typically a third of that, so a ranking of metals is the calculation's, and may not hold in real contacts. The 25 electron barriers that were calculated at 0.6 eV or less, with 1.5 eV or more for holes, were 0.5 eV too low on average. About a fifth of the library was added after this comparison: most of its magnets, ordered alloys and semimetals, every crystal of over 24 atoms, and those with Pr, Nd or a noble gas. Eleven electron barriers with those metals, seven of them Cr's, were then 0.77 eV off, or 0.43 without Cr on BN, which was 2.2 eV too low. Three more were stopped unfinished.", "properties": {"electron barrier": {"bar": "missed, with an error in a change of substrate of 0.63 eV, against a bar of 0.40 and 1.31 for predicting no change", "least_change_taken_as_resolved": "0.65 eV"}, "hole barrier": {"bar": "missed, with an error in a change of substrate of 0.80 eV, against a bar of 0.40 and 1.71 for predicting no change", "least_change_taken_as_resolved": "0.8 eV"}}, "failed": {"a barrier's change between two metals on one substrate": "an error of 0.44 eV, against a bar of 0.40 and 0.38 for predicting no change", "work of separation": "an error in a change of 1.04 J/m², against a bar of 0.45 and 0.54 for predicting no change"}}, "known_limit": "Against measurements of liquid metals on crystals with a gap, this method's works of separation did worse than predicting no change. They are those of ideal, clean faces, and can be many times the measured ones, above all on diamond, SiC and nitrides.", "warnings": ["Only those faces of Si₃N₄ that have small cells were tried, so it may have one of lower energy.", "Nothing tests how far the two crystals would react in time, or whether this interface could be grown. Other faces, endings or oxygen contents can give very different values."], "caution": "Some of these results are doubtful; see the notes after them.", "substrate": {"formula": "Si3N4", "space_group": "P31c", "lattice_lengths_A": [7.744, 7.744, 5.614], "face": "(10-10)", "cells_in_the_ending": 1, "outer_planes_before_relaxing": "Si, SiN at 0.7 Å, N₄ at 1.2 Å, Si at 1.7 Å (the cut goes through a plane of Si₂, and leaves it partly filled, with Si)", "on_the_relaxed_bare_face": "each element's outermost atom lies at a depth of 0.0 Å for Si and 0.1 Å for N", "hse06_gap_eV": 6.14, "r2scan_rvv10_gap_without_spin_orbit_coupling_eV": 5.31, "spin_orbit_coupling_included": false, "bare_ionisation_energy_eV": 6.66, "bare_electron_affinity_eV": 0.52}, "film": {"formula": "Zr5Te4", "space_group": "I4/m", "lattice_lengths_A": [10.804, 10.804, 3.87], "face": "(110)", "cells_in_the_ending": 1, "outer_planes_before_relaxing": "ZrTe, Te at 0.8 Å, Zr at 2.1 Å, Zr at 2.5 Å", "on_the_relaxed_bare_face": "each element's outermost atom lies at a depth of 0.0 Å for Te and 0.3 Å for Zr", "note": "The lattice lengths are the unstrained crystal's, and the bare levels the strained film's.", "bare_work_function_eV": 3.6}, "fit": "3 cells of Zr₅Te₄(110) on 2 of Si₃N₄(10-10), with [1-1-3] along [1-213], in 86.9 Å² and 222 atoms; the film is strained by +1.4% and −3.3% in the plane and +1.0% along its normal", "values": {"electron_barrier_eV": 2.83, "hole_barrier_eV": 3.31, "work_of_separation_J_per_m2": 1.6, "shortest_distance_across_A": 2.14, "interface_dipole_eV": 0.25}, "standard_errors": {"electron_barrier_eV": 0.05, "hole_barrier_eV": 0.05, "interface_dipole_eV": 0.05}, "definitions": {"electron_barrier_eV": "The substrate's conduction edge less the Fermi level.", "hole_barrier_eV": "The Fermi level less the substrate's valence edge.", "work_of_separation_J_per_m2": "The energy to part the interface into two relaxed slabs, with the film still strained.", "shortest_distance_across_A": "The shortest distance between an atom of the substrate and one of the film.", "interface_dipole_eV": "How far joining raises the film's levels against the substrate's, from where a common vacuum level puts them.", "standard_errors": "Rough allowances for tied endings, a field in a slab, charge in r²SCAN's bands or a semimetal's gap on the k-mesh. They aren't statistical, and leave out the method's own error."}, "search": ["the learned potential PET-MAD, with D3's dispersion, relaxed 32 placings of 2 pairs of endings, and has a work of separation of 1.80 J/m² for this one", "Si₃N₄ ends, before relaxing and in one cell of its face, in Si, SiN at 0.7 Å, N₄ at 1.2 Å, Si at 1.7 Å (the cut goes through a plane of Si₂, and leaves it partly filled, with Si)", "Zr₅Te₄ ends, before relaxing and in one cell of its face, in ZrTe, Te at 0.8 Å, Zr at 2.1 Å, Zr at 2.5 Å"], "other_endings": ["in the same DFT with Si₃N₄ ending in N₂, Si₂N at 0.5 Å, Si at 1.1 Å, Si at 1.7 Å (the cut goes through a plane of N₄, and leaves it partly filled, with N₂), which ranks 0.54 J/m² behind: electron barrier 3.89 eV, hole barrier 2.26 eV, dipole −2.58 eV and work of separation 1.28 J/m², with a bare ionisation energy of 8.44 eV for Si₃N₄ and Zr–N nearest across (its joined cell's furthest atom, of Si, moved 1.04 Å; less sure, for a rearranged bare slab)"], "bonding": "shortest distance across 2.14 Å (Zr–N, the film's atom first); contacts within 1.17 times their covalent radii and 0.7 Å of both atoms' shortest: Zr–N 8.1 per nm² at 2.14–2.70 Å, Te–Si 2.3 per nm² at 2.51–2.78 Å, Zr–Si 1.2 per nm² at 2.70 Å", "structure": {"cell_A": [[5.614, 7.744, 0.0], [-5.614, 7.744, 0.0], [0.0, 0.0, 48.0]], "symbols": "Si Si N N N N N Si Si Si Si N N N N N N Si Si Si Si N N N N N Si Si Si Si N N N N N Si Si Si Si N N N N N N Si Si Si Si N N N N N Si Si Si Si N N N N N Si Si Si Si N N N N N N Si Si Si Si N N N N N Si Si Si Si N N N N N Si Si Si Si N N N N N N Si Si Si Si N N N N N Si Si Si Si N N N N N Si Si Si Si N N N N N N Si Si Si Si N N N N N Si Si Si Si N N N N N Si Si Si Si N N N N N N Si Si Si Si N N N N N Si Si Te Zr Te Zr Zr Zr Te Zr Te Te Zr Te Zr Zr Zr Te Zr Te Te Zr Te Zr Zr Zr Te Zr Te Te Zr Te Zr Zr Zr Te Zr Te Te Zr Te Zr Zr Zr Te Zr Te Te Zr Te Zr Zr Zr Te Zr Te", "substrate_atoms": 168, "positions_from_the_learned_potential_A": [[-0.04, 8.5, 7.14], [-2.97, 10.08, 7.76], [-4.02, 8.8, 7.28], [-1.34, 9.38, 7.61], [2.19, 3.83, 7.42], [0.08, 6.88, 7.63], [2.95, 6.31, 7.99], [1.68, 7.31, 8.24], [4.45, 6.42, 8.75], [-1.21, 9.33, 9.43], [2.66, 4.72, 8.73], [-1.27, 12.6, 9.43], [-2.72, 10.05, 9.58], [1.59, 7.73, 9.91], [4.46, 7.7, 9.92], [0.17, 2.43, 9.92], [1.47, 4.97, 10.04], [-0.03, 11.85, 10.36], [-4.01, 9.36, 10.44], [1.62, 6.41, 10.99], [4.44, 7.4, 11.6], [0.22, 6.51, 12.02], [3.02, 6.5, 11.99], [-0.32, 11.62, 12.09], [-4.08, 9.43, 12.16], [-1.28, 8.9, 12.47], [-0.0, 10.05, 12.74], [-0.0, 12.97, 13.12], [-2.81, 9.09, 13.29], [2.81, 6.17, 13.67], [1.53, 5.03, 13.94], [-1.28, 13.3, 14.25], [2.49, 7.74, 14.32], [0.22, 2.66, 14.42], [-2.59, 10.37, 14.45], [1.64, 3.56, 14.86], [-1.17, 10.3, 15.44], [-1.17, 13.24, 15.98], [-2.81, 7.97, 16.01], [-1.28, 8.77, 16.25], [3.02, 6.32, 16.54], [1.64, 3.87, 16.56], [-1.16, 11.62, 16.56], [0.22, 6.32, 16.58], [-4.08, 8.77, 16.86], [-0.0, 7.97, 17.11], [1.64, 5.5, 17.14], [1.64, 2.56, 17.68], [-1.17, 11.3, 18.26], [0.22, 2.63, 18.67], [-2.59, 10.41, 18.69], [-0.32, 7.74, 18.79], [1.53, 5.56, 18.87], [-1.28, 12.77, 19.17], [-0.0, 13.92, 19.45], [-0.0, 9.09, 19.83], [2.81, 5.22, 19.99], [-2.81, 10.05, 20.38], [-4.08, 8.9, 20.65], [-1.25, 9.47, 20.98], [2.49, 3.88, 21.05], [0.23, 6.51, 21.13], [3.04, 6.5, 21.15], [1.65, 7.41, 21.53], [4.45, 6.44, 22.14], [-1.2, 9.38, 22.69], [2.8, 4.1, 22.73], [-1.28, 12.68, 23.02], [-2.61, 10.2, 23.27], [-3.96, 7.73, 23.27], [-1.14, 7.75, 23.23], [0.2, 2.47, 23.26], [1.53, 4.87, 23.64], [0.01, 12.0, 23.95], [-4.01, 9.36, 23.79], [1.6, 6.42, 24.4], [4.46, 7.37, 24.97], [0.21, 6.49, 25.45], [2.93, 6.71, 25.45], [-0.26, 11.66, 25.62], [-4.17, 9.35, 25.53], [-1.32, 8.91, 25.75], [-0.08, 10.01, 25.47], [-2.9, 8.5, 26.39], [-0.04, 0.75, 7.14], [2.64, 10.08, 7.76], [1.6, 8.8, 7.28], [4.28, 9.38, 7.61], [2.19, 11.58, 7.42], [0.08, 14.63, 7.63], [-2.66, 6.31, 7.99], [-3.93, 7.31, 8.24], [-1.16, 6.42, 8.75], [4.41, 9.33, 9.43], [-2.96, 4.72, 8.73], [-1.27, 4.86, 9.43], [2.89, 10.05, 9.58], [-4.03, 7.73, 9.91], [-1.15, 7.7, 9.92], [0.17, 10.17, 9.92], [1.47, 12.72, 10.04], [-0.03, 4.11, 10.36], [1.6, 9.36, 10.44], [-4.0, 6.41, 10.99], [-1.17, 7.4, 11.6], [0.22, 14.25, 12.02], [-2.6, 6.5, 11.99], [-0.32, 3.87, 12.09], [1.53, 9.43, 12.16], [4.34, 8.9, 12.47], [-0.0, 2.3, 12.74], [-0.0, 5.22, 13.12], [2.81, 9.09, 13.29], [-2.81, 6.17, 13.67], [1.53, 12.77, 13.94], [-1.28, 5.56, 14.25], [-3.12, 7.74, 14.32], [0.22, 10.41, 14.42], [3.02, 10.37, 14.45], [1.64, 11.3, 14.86], [-1.17, 2.56, 15.44], [-1.17, 5.5, 15.98], [2.81, 7.97, 16.01], [4.34, 8.77, 16.25], [-2.59, 6.32, 16.54], [1.64, 11.62, 16.56], [-1.16, 3.87, 16.56], [0.22, 14.07, 16.58], [1.53, 8.77, 16.86], [-0.0, 0.22, 17.11], [-3.97, 5.5, 17.14], [1.64, 10.3, 17.68], [-1.17, 3.56, 18.26], [0.22, 10.37, 18.67], [3.02, 10.41, 18.69], [5.3, 7.74, 18.79], [1.53, 13.3, 18.87], [-1.28, 5.03, 19.17], [-0.0, 6.17, 19.45], [-0.0, 1.35, 19.83], [-2.81, 5.22, 19.99], [2.81, 10.05, 20.38], [1.53, 8.9, 20.65], [4.33, 9.43, 20.95], [2.47, 11.62, 21.05], [0.23, 14.26, 21.14], [-2.58, 6.5, 21.15], [-3.97, 7.42, 21.57], [-1.16, 6.43, 22.12], [-1.17, 1.62, 22.67], [-2.81, 4.12, 22.72], [-1.28, 4.93, 22.98], [3.02, 10.2, 23.21], [1.62, 7.71, 23.22], [4.45, 7.75, 23.27], [0.13, 10.21, 23.52], [1.59, 12.68, 23.66], [-0.03, 4.1, 23.84], [1.68, 9.33, 23.75], [-3.97, 6.47, 24.49], [-1.1, 7.42, 24.9], [0.23, 14.27, 25.46], [-2.61, 6.8, 25.56], [-0.51, 3.81, 25.47], [1.48, 9.32, 25.45], [4.25, 8.83, 25.88], [-0.12, 2.24, 26.02], [2.59, 8.46, 26.45], [-1.81, 6.63, 40.86], [-1.81, 12.21, 40.51], [0.06, 10.06, 40.07], [0.06, 7.44, 38.77], [1.93, 4.93, 38.23], [-1.81, 10.16, 37.82], [-1.81, 7.52, 36.52], [0.06, 5.41, 35.78], [0.06, 10.92, 35.72], [0.06, 6.72, 33.14], [0.06, 12.23, 33.09], [-1.74, 10.12, 32.4], [-1.85, 7.51, 31.03], [0.06, 5.02, 30.57], [0.03, 10.34, 30.05], [-0.03, 7.58, 28.83], [-1.1, 5.27, 26.87], [-2.1, 11.2, 28.07], [1.93, 6.63, 40.86], [1.93, 12.21, 40.51], [3.8, 10.06, 40.07], [3.8, 7.44, 38.77], [0.06, 12.68, 38.23], [1.93, 10.16, 37.82], [1.93, 7.52, 36.52], [3.8, 5.41, 35.78], [-1.81, 3.17, 35.72], [3.8, 6.72, 33.14], [-1.81, 4.48, 33.09], [1.86, 10.13, 32.36], [1.92, 7.48, 31.0], [-1.83, 12.7, 30.61], [3.71, 10.08, 30.23], [3.94, 7.43, 28.92], [1.91, 6.07, 27.43], [2.15, 11.2, 27.98], [0.06, 14.38, 40.86], [0.06, 4.47, 40.51], [-3.68, 10.06, 40.07], [-3.68, 7.44, 38.77], [-1.81, 4.93, 38.23], [0.06, 2.42, 37.82], [0.06, 15.27, 36.52], [-3.68, 5.41, 35.78], [1.93, 3.17, 35.72], [-3.68, 6.72, 33.14], [1.93, 4.48, 33.09], [0.04, 2.37, 32.39], [0.1, 15.21, 31.12], [1.95, 12.7, 30.55], [-3.6, 10.06, 30.29], [-3.66, 7.48, 28.77], [-0.0, 13.02, 27.3], [0.09, 3.02, 28.38]], "relaxed_positions_A": [[-0.04, 8.5, 7.14], [-2.97, 10.08, 7.76], [-4.02, 8.8, 7.28], [-1.34, 9.38, 7.61], [2.19, 3.83, 7.42], [0.08, 6.88, 7.63], [2.95, 6.31, 7.99], [1.68, 7.31, 8.24], [4.45, 6.42, 8.75], [-1.21, 9.33, 9.43], [2.66, 4.72, 8.73], [-1.27, 12.6, 9.43], [-2.72, 10.05, 9.58], [1.59, 7.73, 9.91], [4.46, 7.7, 9.92], [0.17, 2.43, 9.92], [1.47, 4.97, 10.04], [-0.03, 11.85, 10.36], [-4.01, 9.36, 10.44], [1.62, 6.41, 10.99], [4.44, 7.4, 11.6], [0.22, 6.51, 12.02], [3.02, 6.5, 11.99], [-0.32, 11.62, 12.09], [-4.08, 9.43, 12.16], [-1.28, 8.9, 12.47], [-0.0, 10.05, 12.74], [-0.0, 12.97, 13.12], [-2.81, 9.09, 13.29], [2.81, 6.17, 13.67], [1.53, 5.03, 13.94], [-1.28, 13.3, 14.25], [2.49, 7.74, 14.32], [0.22, 2.66, 14.42], [-2.59, 10.37, 14.45], [1.64, 3.56, 14.86], [-1.17, 10.3, 15.44], [-1.17, 13.24, 15.98], [-2.81, 7.97, 16.01], [-1.28, 8.77, 16.25], [3.02, 6.32, 16.54], [1.64, 3.87, 16.56], [-1.16, 11.62, 16.56], [0.22, 6.32, 16.58], [-4.08, 8.77, 16.86], [-0.0, 7.97, 17.11], [1.64, 5.5, 17.14], [1.64, 2.56, 17.68], [-1.17, 11.3, 18.26], [0.22, 2.63, 18.67], [-2.59, 10.41, 18.69], [-0.32, 7.74, 18.79], [1.53, 5.56, 18.87], [-1.28, 12.77, 19.17], [-0.0, 13.92, 19.45], [-0.0, 9.09, 19.83], [2.81, 5.22, 19.99], [-2.81, 10.05, 20.38], [-4.08, 8.9, 20.65], [-1.26, 9.46, 20.98], [2.5, 3.88, 21.05], [0.22, 6.52, 21.12], [3.04, 6.5, 21.14], [1.64, 7.41, 21.54], [4.45, 6.44, 22.15], [-1.2, 9.39, 22.71], [2.8, 4.1, 22.74], [-1.29, 12.68, 23.02], [-2.62, 10.2, 23.26], [-3.96, 7.74, 23.27], [-1.14, 7.75, 23.23], [0.2, 2.48, 23.26], [1.53, 4.88, 23.63], [0.01, 12.02, 23.96], [-4.02, 9.37, 23.82], [1.59, 6.43, 24.42], [4.47, 7.37, 24.98], [0.2, 6.47, 25.46], [2.92, 6.72, 25.47], [-0.24, 11.67, 25.63], [-4.18, 9.34, 25.55], [-1.31, 8.92, 25.75], [-0.07, 10.02, 25.52], [-2.88, 8.51, 26.44], [-0.04, 0.75, 7.14], [2.64, 10.08, 7.76], [1.6, 8.8, 7.28], [4.28, 9.38, 7.61], [2.19, 11.58, 7.42], [0.08, 14.63, 7.63], [-2.66, 6.31, 7.99], [-3.93, 7.31, 8.24], [-1.16, 6.42, 8.75], [4.41, 9.33, 9.43], [-2.96, 4.72, 8.73], [-1.27, 4.86, 9.43], [2.89, 10.05, 9.58], [-4.03, 7.73, 9.91], [-1.15, 7.7, 9.92], [0.17, 10.17, 9.92], [1.47, 12.72, 10.04], [-0.03, 4.11, 10.36], [1.6, 9.36, 10.44], [-4.0, 6.41, 10.99], [-1.17, 7.4, 11.6], [0.22, 14.25, 12.02], [-2.6, 6.5, 11.99], [-0.32, 3.87, 12.09], [1.53, 9.43, 12.16], [4.34, 8.9, 12.47], [-0.0, 2.3, 12.74], [-0.0, 5.22, 13.12], [2.81, 9.09, 13.29], [-2.81, 6.17, 13.67], [1.53, 12.77, 13.94], [-1.28, 5.56, 14.25], [-3.12, 7.74, 14.32], [0.22, 10.41, 14.42], [3.02, 10.37, 14.45], [1.64, 11.3, 14.86], [-1.17, 2.56, 15.44], [-1.17, 5.5, 15.98], [2.81, 7.97, 16.01], [4.34, 8.77, 16.25], [-2.59, 6.32, 16.54], [1.64, 11.62, 16.56], [-1.16, 3.87, 16.56], [0.22, 14.07, 16.58], [1.53, 8.77, 16.86], [-0.0, 0.22, 17.11], [-3.97, 5.5, 17.14], [1.64, 10.3, 17.68], [-1.17, 3.56, 18.26], [0.22, 10.37, 18.67], [3.02, 10.41, 18.69], [5.3, 7.74, 18.79], [1.53, 13.3, 18.87], [-1.28, 5.03, 19.17], [-0.0, 6.17, 19.45], [-0.0, 1.35, 19.83], [-2.81, 5.22, 19.99], [2.81, 10.05, 20.38], [1.53, 8.9, 20.65], [4.33, 9.42, 20.95], [2.48, 11.62, 21.04], [0.22, 14.27, 21.14], [-2.59, 6.51, 21.14], [-3.97, 7.42, 21.58], [-1.16, 6.43, 22.12], [-1.17, 1.63, 22.68], [-2.81, 4.12, 22.72], [-1.28, 4.93, 22.98], [3.01, 10.2, 23.2], [1.63, 7.71, 23.22], [4.45, 7.75, 23.27], [0.13, 10.22, 23.52], [1.58, 12.69, 23.64], [-0.03, 4.1, 23.86], [1.67, 9.33, 23.76], [-3.97, 6.48, 24.5], [-1.1, 7.42, 24.92], [0.22, 14.23, 25.44], [-2.62, 6.81, 25.56], [-0.5, 3.81, 25.49], [1.48, 9.3, 25.46], [4.24, 8.83, 25.89], [-0.13, 2.24, 26.05], [2.59, 8.41, 26.45], [-1.83, 6.65, 40.96], [-1.83, 12.23, 40.6], [0.04, 10.08, 40.17], [0.05, 7.45, 38.87], [1.92, 4.95, 38.33], [-1.82, 10.18, 37.91], [-1.83, 7.54, 36.62], [0.04, 5.42, 35.87], [0.05, 10.93, 35.81], [0.05, 6.74, 33.24], [0.04, 12.24, 33.18], [-1.77, 10.12, 32.5], [-1.88, 7.51, 31.1], [0.05, 4.98, 30.65], [0.02, 10.24, 30.15], [-0.05, 7.54, 28.86], [-1.08, 5.26, 26.95], [-2.05, 11.22, 28.15], [1.92, 6.65, 40.96], [1.91, 12.23, 40.6], [3.79, 10.08, 40.17], [3.79, 7.45, 38.87], [0.05, 12.69, 38.33], [1.92, 10.18, 37.91], [1.92, 7.54, 36.62], [3.79, 5.42, 35.87], [-1.83, 3.19, 35.81], [3.79, 6.74, 33.24], [-1.83, 4.5, 33.18], [1.86, 10.13, 32.45], [1.9, 7.5, 31.06], [-1.85, 12.71, 30.69], [3.72, 10.1, 30.3], [3.93, 7.42, 28.97], [1.89, 6.03, 27.51], [2.1, 11.14, 28.08], [0.04, 14.39, 40.96], [0.04, 4.48, 40.6], [-3.7, 10.08, 40.17], [-3.7, 7.45, 38.87], [-1.82, 4.95, 38.33], [0.05, 2.44, 37.91], [0.05, 15.28, 36.62], [-3.7, 5.42, 35.87], [1.92, 3.19, 35.81], [-3.7, 6.74, 33.24], [1.92, 4.5, 33.18], [0.04, 2.37, 32.5], [0.1, 15.21, 31.19], [1.96, 12.69, 30.62], [-3.63, 10.07, 30.36], [-3.73, 7.4, 28.84], [0.03, 13.02, 27.33], [0.11, 3.04, 28.41]], "largest_force_eV_per_A": 0.056}, "notes_on_the_results": {"warnings": ["The slab of Si₃N₄ carries a field, by which its levels are put 0.35 eV lower at the interface than in its middle. The values are less sure for that.", "Alone, the slab of Si₃N₄ has states deep in its gap, as a face that isn't fully reconstructed does. Its bare levels, the dipole and the work may therefore be far from a real surface's, and so may the line-up where the crystals hardly bond.", "The joined cell has rearranged, moving an atom of Zr in Zr₅Te₄ by 1.4 Å, and another search could end elsewhere."]}, "run_times": ["structure search with the learned potential PET-MAD and D3 (222 atoms): 1,062 s on 16 vCPUs (AMD EPYC).", "r²SCAN+rVV10 potentials and edges of a bulk crystal in our DFT code (28 atoms): 8 s on 16 vCPUs (AMD EPYC).", "HSE06 band edges of a bulk crystal in our DFT code (28 atoms): 12 s on 16 vCPUs (AMD EPYC).", "r²SCAN+rVV10 relaxation of a slab in our DFT code, 5 runs (54 to 222 atoms): 67 to 745 s each on 16 vCPUs (AMD EPYC, Intel Xeon).", "r²SCAN+rVV10 single point of a slab in our DFT code, 4 runs (54 to 222 atoms): 78 to 1,021 s each on 16 vCPUs (AMD EPYC, Intel Xeon).", "r²SCAN+rVV10 single point of a slab in our DFT code (222 atoms): 296 s on 60 vCPUs (Intel Xeon)."]}